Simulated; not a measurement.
{"material": "Imm2 Cu₂GeTe₃(121) on P4₂/mnm SnO₂(101)", "family": "metals on semiconductors and insulators", "design": {"substrate": "SnO2", "film": "Cu2GeTe3", "fit": 1}, "method": "One abrupt interface between two stoichiometric slabs in vacuum, at 0 K, with the film strained to the substrate. Indices are on the axes of each space group's standard setting. Each crystal was relaxed beforehand in r²SCAN+rVV10 in VASP. The learned potential PET-MAD ranked its faces and endings, and with D3 chose the arrangement, and but for magnetic metals and some other magnets set the film's thinning and inner displacements and each slab's far face, which DFT holds as they are. r²SCAN+rVV10 in our DFT code (PAW, 480 eV, dipole correction) relaxed up to 6 Å on each side of the interface, and the same atoms of each slab alone, for up to three pairs of endings. The values are those of the pair with the highest work of separation less the cost of its two cuts, which is the potential's less what the bare slabs gain in DFT. Band edges are those of the unstrained bulk crystals in HSE06, plus any spin–orbit shift from r²SCAN in VASP, lined up by the atoms' potentials in each slab's middle, and followed to the interface along any field there.", "check_against_measurements": {"summary": "The barriers were compared with published measurements on 249 pairs, whatever face was measured and with a pair's two barriers related by its measured gap, and were 0.45 eV off for electrons and 0.53 for holes (root mean square), with the largest misses on wide gaps. Their differences between two substrates under one metal beat predicting none, though for electrons only narrowly without the gaps of over 5 eV, but those between two metals on one substrate didn't: they were 0.44 eV off against 0.38, though 70% of those measured at 0.2 eV or more had the right sign. The works were compared with those of 62 pairs, mostly from liquid drops on ceramics or glass and then raised by 28% (the median by which the solid metals' calculated surface energies exceed their liquids' measured surface tensions), and were 0.76 J/m² too high on average, most of all on nitrides, SiC and diamond, and their differences were worse than predicting none (1.04 against 0.54 J/m²). The dipole is unchecked. Where two metals' barriers were calculated to differ by 0.65 eV or more, the measured difference was typically a third of that, so a ranking of metals is the calculation's, and may not hold in real contacts. The 25 electron barriers that were calculated at 0.6 eV or less, with 1.5 eV or more for holes, were 0.5 eV too low on average. About a fifth of the library was added after this comparison: most of its magnets, ordered alloys and semimetals, every crystal of over 24 atoms, and those with Pr, Nd or a noble gas. Eleven electron barriers with those metals, seven of them Cr's, were then 0.77 eV off, or 0.43 without Cr on BN, which was 2.2 eV too low. Three more were stopped unfinished.", "properties": {"electron barrier": {"bar": "missed, with an error in a change of substrate of 0.63 eV, against a bar of 0.40 and 1.31 for predicting no change", "least_change_taken_as_resolved": "0.65 eV"}, "hole barrier": {"bar": "missed, with an error in a change of substrate of 0.80 eV, against a bar of 0.40 and 1.71 for predicting no change", "least_change_taken_as_resolved": "0.8 eV"}}, "failed": {"a barrier's change between two metals on one substrate": "an error of 0.44 eV, against a bar of 0.40 and 0.38 for predicting no change", "work of separation": "an error in a change of 1.04 J/m², against a bar of 0.45 and 0.54 for predicting no change"}}, "known_limit": "Against measurements of liquid metals on crystals with a gap, this method's works of separation did worse than predicting no change. They are those of ideal, clean faces, and can be many times the measured ones, above all on diamond, SiC and nitrides.", "warnings": ["Nothing tests how far the two crystals would react in time, or whether this interface could be grown. Other faces, endings or oxygen contents can give very different values."], "caution": "Some of these results are doubtful; see the notes after them.", "substrate": {"formula": "SnO2", "space_group": "P4_2/mnm", "lattice_lengths_A": [4.752, 4.752, 3.205], "face": "(101)", "cells_in_the_ending": 1, "outer_planes_before_relaxing": "O₂, Sn₂ at 0.8 Å, O₂ at 1.6 Å, O₂ at 2.7 Å", "on_the_relaxed_bare_face": "each element's outermost atom lies at a depth of 0.0 Å for O and 0.9 Å for Sn", "hse06_gap_eV": 2.85, "r2scan_rvv10_gap_without_spin_orbit_coupling_eV": 1.75, "spin_orbit_coupling_included": true, "bare_ionisation_energy_eV": 8.7, "bare_electron_affinity_eV": 5.85}, "film": {"formula": "Cu2GeTe3", "space_group": "Imm2", "lattice_lengths_A": [4.28, 12.592, 5.886], "face": "(121)", "cells_in_the_ending": 1, "outer_planes_before_relaxing": "Te, Ge at 0.3 Å, CuTe at 1.1 Å, CuTe at 2.2 Å", "on_the_relaxed_bare_face": "each element's outermost atom lies at a depth of 0.0 Å for Te, 1.2 Å for Ge and 1.5 Å for Cu", "note": "The lattice lengths are the unstrained crystal's, and the bare levels the strained film's.", "bare_work_function_eV": 4.42}, "fit": "1 cell of Cu₂GeTe₃(121) on 2 of SnO₂(101), with [10-1] along [1-1-1], in 54.5 Å² and 108 atoms; the film is strained by +3.7% and +0.4% in the plane and −1.4% along its normal", "values": {"electron_barrier_eV": -0.12, "hole_barrier_eV": 2.98, "work_of_separation_J_per_m2": 0.96, "shortest_distance_across_A": 1.83, "interface_dipole_eV": -1.3}, "standard_errors": {"electron_barrier_eV": 0.2, "hole_barrier_eV": 0.2, "interface_dipole_eV": 0.2}, "definitions": {"electron_barrier_eV": "The substrate's conduction edge less the Fermi level.", "hole_barrier_eV": "The Fermi level less the substrate's valence edge.", "work_of_separation_J_per_m2": "The energy to part the interface into two relaxed slabs, with the film still strained.", "shortest_distance_across_A": "The shortest distance between an atom of the substrate and one of the film.", "interface_dipole_eV": "How far joining raises the film's levels against the substrate's, from where a common vacuum level puts them.", "standard_errors": "Rough allowances for tied endings, a field in a slab, charge in r²SCAN's bands or a semimetal's gap on the k-mesh. They aren't statistical, and leave out the method's own error."}, "search": ["the learned potential PET-MAD, with D3's dispersion, relaxed 32 placings, and has a work of separation of 0.95 J/m² for this one", "SnO₂ ends, before relaxing and in one cell of its face, in O₂, Sn₂ at 0.8 Å, O₂ at 1.6 Å, O₂ at 2.7 Å", "Cu₂GeTe₃ ends, before relaxing and in one cell of its face, in Te, Ge at 0.3 Å, CuTe at 1.1 Å, CuTe at 2.2 Å"], "other_endings": [], "bonding": "shortest distance across 1.83 Å (Ge–O, the film's atom first); contacts within 1.17 times their covalent radii and 0.7 Å of both atoms' shortest: Ge–O 1.8 per nm² at 1.83 Å, Cu–O 3.7 per nm² at 2.03–2.10 Å, Te–Sn 3.7 per nm² at 2.90–2.97 Å", "structure": {"cell_A": [[4.752, 5.732, 0.0], [-4.752, 5.732, 0.0], [0.0, 0.0, 43.2]], "symbols": "O O Sn Sn O O O O Sn Sn O O O O Sn Sn O O O O Sn Sn O O O O Sn Sn O O O O Sn Sn O O O O Sn Sn O O O O Sn Sn O O O O Sn Sn O O O O Sn Sn O O O O Sn Sn O O O O Sn Sn O O O O Sn Sn O O O O Sn Sn O O Cu Te Cu Te Ge Te Cu Te Cu Te Ge Te Cu Te Cu Te Ge Te Cu Te Cu Te Ge Te", "substrate_atoms": 84, "positions_from_the_learned_potential_A": [[1.49, 3.85, 6.72], [-3.88, 6.72, 6.72], [0.18, 5.09, 7.59], [-2.56, 7.96, 7.59], [-1.47, 6.24, 8.29], [-0.91, 9.11, 8.29], [1.46, 2.03, 9.48], [0.92, 4.89, 9.48], [-0.03, 3.22, 10.2], [-2.34, 6.09, 10.2], [3.3, 4.43, 11.02], [-0.93, 7.3, 11.02], [-3.3, 5.96, 12.05], [0.92, 3.1, 12.05], [0.0, 1.44, 12.86], [2.38, 4.3, 12.86], [-1.45, 8.37, 13.67], [3.83, 5.51, 13.67], [1.45, 4.17, 14.71], [0.92, 1.31, 14.71], [-0.0, 5.38, 15.52], [-2.38, 8.24, 15.52], [-1.45, 6.58, 16.33], [-0.92, 9.45, 16.33], [1.45, 2.38, 17.36], [0.92, 5.25, 17.36], [-0.0, 3.58, 18.18], [-2.38, 6.45, 18.18], [3.3, 4.79, 18.99], [-0.92, 7.65, 18.99], [-3.3, 6.28, 20.02], [0.92, 3.45, 20.03], [-0.0, 1.76, 20.77], [2.35, 4.66, 20.83], [-1.41, 8.78, 21.64], [-0.93, 5.87, 21.65], [1.45, 4.55, 22.77], [0.98, 1.61, 22.54], [-4.68, 5.69, 23.41], [-2.4, 8.56, 23.4], [-1.66, 6.99, 24.31], [-0.92, 9.82, 24.33], [1.49, 9.58, 6.72], [0.88, 6.72, 6.72], [0.18, 10.82, 7.59], [2.19, 7.96, 7.59], [3.29, 6.24, 8.29], [-0.91, 3.38, 8.29], [1.46, 7.76, 9.48], [-3.83, 4.89, 9.48], [-0.03, 8.95, 10.2], [2.41, 6.09, 10.2], [-1.45, 4.43, 11.02], [-0.93, 1.57, 11.02], [1.45, 5.96, 12.05], [0.92, 8.83, 12.05], [-0.0, 7.17, 12.86], [-2.38, 4.3, 12.86], [-1.45, 2.64, 13.67], [-0.92, 5.51, 13.67], [-3.3, 4.17, 14.71], [0.92, 7.04, 14.71], [0.0, 11.11, 15.52], [2.38, 8.24, 15.52], [3.3, 6.58, 16.33], [-0.92, 3.71, 16.33], [1.45, 8.11, 17.36], [-3.83, 5.25, 17.36], [-0.0, 9.32, 18.18], [2.38, 6.45, 18.18], [-1.45, 4.79, 18.99], [-0.92, 1.92, 18.99], [1.46, 6.32, 20.03], [0.93, 9.18, 20.04], [0.02, 7.52, 20.83], [-2.36, 4.63, 20.83], [-1.42, 2.99, 21.65], [3.79, 5.87, 21.67], [-3.22, 4.48, 22.78], [0.96, 7.37, 22.67], [-0.18, 5.75, 23.55], [-2.2, 2.73, 23.53], [-0.88, 1.34, 24.5], [-0.86, 4.04, 24.42], [0.39, 7.54, 35.68], [1.4, 5.48, 36.48], [-0.06, 3.95, 35.03], [0.41, 1.54, 35.53], [3.24, 5.76, 34.67], [-0.68, 9.03, 34.1], [-2.66, 7.44, 33.63], [-1.67, 5.01, 33.39], [1.35, 9.07, 32.52], [2.26, 6.67, 32.29], [0.26, 4.93, 31.63], [1.31, 2.51, 31.31], [-0.57, 0.91, 30.59], [0.26, 9.92, 30.36], [-1.62, 8.36, 29.52], [-0.57, 5.99, 29.29], [-2.48, 4.14, 28.68], [-1.21, 1.88, 28.31], [1.65, 5.9, 27.94], [2.01, 3.43, 27.26], [0.28, 2.75, 25.52], [-3.54, 5.42, 26.61], [-0.47, 9.29, 26.02], [1.07, 7.19, 25.77]], "relaxed_positions_A": [[1.49, 3.85, 6.72], [-3.88, 6.72, 6.72], [0.18, 5.09, 7.59], [-2.56, 7.96, 7.59], [-1.47, 6.24, 8.29], [-0.91, 9.11, 8.29], [1.46, 2.03, 9.48], [0.92, 4.89, 9.48], [-0.03, 3.22, 10.2], [-2.34, 6.09, 10.2], [3.3, 4.43, 11.02], [-0.93, 7.3, 11.02], [-3.3, 5.96, 12.05], [0.92, 3.1, 12.05], [0.0, 1.44, 12.86], [2.38, 4.3, 12.86], [-1.45, 8.37, 13.67], [3.83, 5.51, 13.67], [1.45, 4.17, 14.71], [0.92, 1.31, 14.71], [0.0, 5.38, 15.52], [-2.38, 8.24, 15.52], [-1.45, 6.58, 16.33], [-0.92, 9.45, 16.33], [1.45, 2.38, 17.36], [0.92, 5.25, 17.36], [0.0, 3.58, 18.18], [-2.38, 6.45, 18.18], [3.3, 4.79, 18.99], [-0.92, 7.65, 18.99], [-3.31, 6.28, 20.0], [0.93, 3.45, 20.02], [-0.0, 1.77, 20.79], [2.35, 4.68, 20.84], [-1.43, 8.78, 21.64], [-0.94, 5.87, 21.64], [1.43, 4.56, 22.74], [0.99, 1.6, 22.54], [-4.67, 5.7, 23.45], [-2.42, 8.57, 23.42], [-1.62, 7.01, 24.3], [-0.96, 9.83, 24.33], [1.49, 9.58, 6.72], [0.88, 6.72, 6.72], [0.18, 10.82, 7.59], [2.19, 7.96, 7.59], [3.29, 6.24, 8.29], [-0.91, 3.38, 8.29], [1.46, 7.76, 9.48], [-3.83, 4.89, 9.48], [-0.03, 8.95, 10.2], [2.41, 6.09, 10.2], [-1.45, 4.43, 11.02], [-0.93, 1.57, 11.02], [1.45, 5.96, 12.05], [0.92, 8.83, 12.05], [0.0, 7.17, 12.86], [-2.38, 4.3, 12.86], [-1.45, 2.64, 13.67], [-0.92, 5.51, 13.67], [-3.3, 4.17, 14.71], [0.92, 7.04, 14.71], [0.0, 11.11, 15.52], [2.38, 8.24, 15.52], [3.3, 6.58, 16.33], [-0.92, 3.71, 16.33], [1.45, 8.11, 17.36], [-3.83, 5.25, 17.36], [0.0, 9.32, 18.18], [2.38, 6.45, 18.18], [-1.45, 4.79, 18.99], [-0.92, 1.92, 18.99], [1.45, 6.32, 20.01], [0.93, 9.19, 20.02], [0.01, 7.53, 20.84], [-2.37, 4.64, 20.84], [-1.41, 2.99, 21.64], [3.81, 5.86, 21.68], [-3.24, 4.47, 22.75], [0.97, 7.38, 22.64], [-0.17, 5.76, 23.55], [-2.22, 2.75, 23.51], [-0.93, 1.37, 24.46], [-0.89, 4.05, 24.39], [0.48, 7.6, 35.68], [1.49, 5.54, 36.47], [0.04, 4.01, 35.02], [0.5, 1.6, 35.52], [3.34, 5.82, 34.67], [-0.58, 9.1, 34.09], [-2.57, 7.5, 33.62], [-1.58, 5.08, 33.38], [1.44, 9.13, 32.51], [2.35, 6.73, 32.28], [0.36, 4.99, 31.63], [1.4, 2.57, 31.3], [-0.47, 0.95, 30.59], [0.34, 9.98, 30.31], [-1.55, 8.42, 29.52], [-0.54, 6.03, 29.29], [-2.41, 4.14, 28.64], [-1.19, 1.83, 28.29], [1.61, 5.89, 27.9], [1.97, 3.44, 27.25], [0.24, 2.78, 25.49], [-3.6, 5.44, 26.56], [-0.51, 9.28, 26.02], [1.07, 7.19, 25.76]], "largest_force_eV_per_A": 0.031}, "notes_on_the_results": {"warnings": ["The Fermi level has reached r²SCAN's own conduction band, whose carriers hold it back, so the barriers are less sure. The edges are read just behind the relaxed atoms.", "A negative barrier's size isn't reliable, since the edges were corrected after the charge had settled, and the k-mesh misses the band's extremum. It means that there is little or no barrier, and that the other is about the gap.", "The joined cell has rearranged, moving an atom of Cu in Cu₂GeTe₃ by 1.5 Å, and another search could end elsewhere.", "Alone, the slab of Cu₂GeTe₃ has rearranged, moving an atom of Ge by 1.3 Å. Its bare levels are that slab's, and the work is measured against it."]}, "run_times": ["structure search with the learned potential PET-MAD and D3 (108 atoms): 357 s on 16 vCPUs (AMD EPYC).", "r²SCAN+rVV10 potentials and edges of a bulk crystal in our DFT code (6 atoms): 6 s on 16 vCPUs (Intel Xeon).", "HSE06 band edges of a bulk crystal in our DFT code (6 atoms): 5 s on 16 vCPUs (AMD EPYC).", "r²SCAN+rVV10 relaxation of a slab in our DFT code, 3 runs (24 to 108 atoms): 64 to 135 s each on 16 vCPUs (Intel Xeon).", "r²SCAN+rVV10 single point of a slab in our DFT code, 3 runs (24 to 108 atoms): 28 to 178 s each on 16 vCPUs (Intel Xeon)."]}